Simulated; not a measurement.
{"property": "nucleation of a metal on a surface: a small cluster, flat against heaped", "metal": "Nb", "atoms": 3, "substrate": "bare tetragonal W₂N(001), of the β-Mo₂N type", "series": ["Nb clusters on bare tetragonal W₂N(001), of the β-Mo₂N type, by the number of atoms", "Clusters of 3 atoms on bare tetragonal W₂N(001), of the β-Mo₂N type, by the metal", "Clusters of 3 Nb atoms, by the substrate"], "slab": "The slab was cut from the bulk crystal, with 4 atomic layers. The lowest 2 are held at the bulk's places. Its cell has 96 atoms. This ordered crystal is a model of the cubic phase, whose N atoms are disordered. So a structure in which the slab's atoms have moved far can count some of that gain as binding.", "method": "Plane-wave PAW DFT, with a dipole correction, a 3×3 k-mesh and 0.15 eV of Gaussian smearing, from which the energies are extrapolated to none. PBEsol (cutoff 510 eV) chose the structures. r²SCAN+rVV10 (510 eV) and RPBE (510 eV) relaxed those again wherever they give a value, with no wider search. All are on r²SCAN+rVV10's lattice. In the DFT code each final energy had a search for lower electronic states with collinear spins, which doesn't try every magnetic order. There is no spin–orbit, zero-point or thermal term, and no vibrations were calculated. The free atom is in each method's lowest state, which needn't be the real atom's.", "search": "The learned potentials PET-MAD-S v1.6.0 and PET-OMat-S v1.0.0 (with D3) and a third one relaxed 370 random, grown and altered starts, and any that split or came within 4.3 Å of its periodic image was dropped. PBEsol at 450 eV on a 2×2 k-mesh shifted off Γ began to relax 11 of their low structures, and went on with 5, of which 3 had the full settings. A potential also chose some of the relaxations' steps, but every structure here ends on DFT's own forces (at most 0.06 eV/Å, or 0.08 in the other relaxed methods). In r²SCAN+rVV10 the lone adatom is a lower one, at another site or spin than the one that is printed, from a separate search for its diffusion in the same cell. The clusters had no such search, so that is left out of the agreement on the binding's sign.", "definitions": "A cluster is heaped if an atom sits on top of others, or stands over 1.2 Å above one and clearly further from the slab, so an upright one counts. Any other is called flat, and can be tilted, puckered or even three-dimensional. Either may be a saddle. One under which a bond of the slab has parted counts apart, as reacted. Reactions, alloying and defects weren't searched for. But for their difference, the energies are of the lower of flat and heaped, and a positive binding is a gain.", "known_errors": "This method missed our own marks against measurements. In r²SCAN+rVV10, dimers' binding on metals had a median error of 47% (0.09 eV; always guessing the measured median gives 34%), too strong in 6 of 14, with the right sign in 10 of 11 changes over 0.1 eV. Lone atoms' binding, nearly all on metals, had a median error of 26% (0.53 eV; always guessing the measured median gives 15%), too strong in 21 of 26, with the right sign in 48 of 62 changes over 0.1 eV. Whether the flat cluster of six is the lower gave the observed wetting in 50 of 59 pairs, and wrongly said 'wets' in 9 and 'does not wet' in 0, while guessing that metals alone are wetted gets 50. No nitride, silica or passivated face was among these. A search of twice the effort from another seed, on 25 random pairs of this sort, ended over 0.1 eV lower for 8 of 129 structures and as much higher for 1 (by at most 1.2 eV, or 11% of that one's binding against free atoms). It found 6 forms that the first hadn't, and missed 3. With a denser mesh (and a metal one layer thicker) or a wider sheet, the binding per atom of 12 clusters of four against free atoms moved by at most 0.09 eV (2%). Heaped less flat moved by at most 0.11 eV (10% of its mean size), but for one case whose new search missed the lowest heap, by 2.0 eV.", "doubts": ["Some of these results are doubtful; see the notes after them."], "energies_eV": {"binding per atom, against lone adatoms": {"PBEsol": 0.47, "r²SCAN+rVV10": 0.44, "RPBE": 0.43}, "binding of the last atom, against a lone adatom": {"PBEsol": 0.91, "r²SCAN+rVV10": 0.93, "RPBE": 0.77}, "energy per atom over the bulk metal": {"PBEsol": 0.83, "r²SCAN+rVV10": 0.69, "RPBE": 0.92}, "binding per atom, against free atoms": {"PBEsol": 6.88, "r²SCAN+rVV10": 6.07, "RPBE": 5.47}}, "agreement_on_the_sign": {"binding per atom, against lone adatoms": "all 2 methods agree"}, "forms_not_found": {"heaped": "The potentials' search gave no heaped structure, so DFT tried none."}, "reacted_over_the_lowest_intact_in_PBEsol_eV": -0.81, "structures_in_PBEsol": {"surface_cell_ang": [[12.1, 0.0], [0.0, 12.1]], "flat": {"shape": "planar", "raised_atoms": 0, "distances_between_neighbours_ang": [2.67, 2.68], "each_atom's_nearest_in_the_slab_ang": ["W 2.58, W 2.60, W 2.76, W 2.93", "N 2.01", "W 2.59, W 2.60, W 2.76, W 2.93"], "heights_over_the_clean_slab's_highest_atom_but_H_ang": [1.39, 1.58, 1.39], "largest_move_of_a_slab_atom_but_H_ang": 0.47, "bader_charge_e": 1.05, "atoms'_Hirshfeld_moments_muB": [0.0, 0.0, 0.0], "moment_of_the_cell_muB": 0.0, "work_function_eV": 3.64, "binding_within_the_cluster_lifted_off_and_frozen_eV": 6.15, "binding_of_that_frozen_cluster_to_the_slab_eV": 14.49, "distance_to_its_periodic_image_ang": 9.4, "atoms_from_its_middle_ang": ["Nb -0.99 1.83 -0.06", "Nb -0.84 -0.84 0.13", "Nb 1.83 -0.99 -0.06"], "nearest_slab_atoms_ang": ["N -1.13 -1.12 -1.84", "W -2.45 0.54 -1.77", "W 0.54 -2.45 -1.77", "W 0.86 0.86 -1.61", "W -2.42 3.55 -1.69", "W 3.55 -2.42 -1.69", "W 3.67 0.55 -1.74", "W 0.55 3.67 -1.74", "W -2.61 -2.61 -1.66", "W 2.12 -0.92 -3.43", "W -0.92 2.12 -3.43", "N -4.03 2.12 -1.53", "N 2.12 -4.03 -1.53"]}, "reacted": {"shape": "planar", "distances_between_neighbours_ang": [2.74, 3.05], "each_atom's_nearest_in_the_slab_ang": ["W 2.64, W 2.65, W 2.67, W 2.88", "N 1.97", "N 1.94"], "heights_over_the_clean_slab's_highest_atom_but_H_ang": [1.32, 1.73, 1.4], "slab_bonds_parted": {"N–W": 5}, "largest_move_of_a_slab_atom_but_H_ang": 1.85, "bader_charge_e": 1.54, "atoms'_Hirshfeld_moments_muB": [0.0, 0.0, 0.0], "moment_of_the_cell_muB": 0.0, "work_function_eV": 3.46, "distance_to_its_periodic_image_ang": 6.6, "atoms_from_its_middle_ang": ["Nb -0.48 0.15 -0.16", "Nb 0.45 2.70 0.25", "Nb 0.03 -2.86 -0.09"], "nearest_slab_atoms_ang": ["N -1.90 -2.85 -0.37", "N -0.87 3.86 -0.63", "W 1.26 1.70 -1.85", "W 1.13 -4.34 -1.84", "W 1.23 -1.17 -1.71", "W -1.61 2.06 -1.60", "W -2.10 -1.31 -1.70", "W 0.99 4.69 -1.68", "W -2.05 -4.28 -1.69", "W -0.47 0.18 -3.43"]}}, "lone_adatom": {"binding_against_the_free_atom_eV": {"PBEsol": 6.41, "r²SCAN+rVV10": 5.63, "RPBE": 5.04}, "in_PBEsol": {"each_atom's_nearest_in_the_slab_ang": ["W 2.60, W 2.60, W 2.66, W 2.66"], "heights_over_the_clean_slab's_highest_atom_but_H_ang": [1.32], "largest_move_of_a_slab_atom_but_H_ang": 0.11, "bader_charge_e": 0.34, "atoms'_Hirshfeld_moments_muB": [0.0], "moment_of_the_cell_muB": 0.0, "work_function_eV": 3.71}}, "free_atom's_unpaired_electrons": {"PBEsol": 5.0, "r²SCAN+rVV10": 5.0, "RPBE": 5.0}, "bulk_metal_cohesive_energy_eV": {"PBEsol": 7.7, "r²SCAN+rVV10": 6.76, "RPBE": 6.39}, "clean_slab_in_PBEsol": {"work_function_eV": 4.0}, "other_runs": "Those of the lone adatom, the clean slab and the other references are in this pair's record of two atoms, and each smaller cluster's in its own.", "notes_on_the_results": {"doubts": ["With 1, 2 and 3 Nb a reacted structure lies lower in PBEsol, so the intact ones that the energies use are only metastable.", "The program questioned the state or energy of the free atom in PBEsol (fractionally_occupied_shell).", "The clean slab is magnetic in r²SCAN+rVV10, which may be an artefact, and the energies there include whatever of that magnetism the metal quenches."]}, "run_times": ["relaxations with a learned potential, and not DFT, 3 runs (99 atoms): 1 to 19 s each on one shared H100.", "search for a cluster's structures on the learned potential PET-MAD-S v1.6.0 (99 atoms): 625 s on 8 vCPUs (AMD EPYC).", "search for a cluster's structures on the learned potential PET-OMat-S v1.0.0 (99 atoms): 369 s on 8 vCPUs (AMD EPYC).", "PBEsol points of a first look at a cluster, in the DFT code, 4 runs (99 atoms): 11 to 14 s each on one H100.", "PBEsol points of a first look at a cluster (first steps chosen on PET-MAD-S v1.6.0, corrected to them), in the DFT code, 2 runs (99 atoms): 19 to 21 s each on one H100.", "PBEsol points of a first look at a cluster (first steps chosen on PET-OMat-S v1.0.0, corrected to them), in the DFT code, 5 runs (99 atoms): 17 to 18 s each on one H100.", "PBEsol points that relax a cluster (first steps chosen on PET-OMat-S v1.0.0, corrected to them), in the DFT code, 3 runs (99 atoms): 15 to 21 s each on one H100.", "PBEsol points that relax a cluster, in the DFT code, 2 runs (99 atoms): 14 to 17 s each on one H100.", "PBEsol points that relax a cluster, with the search for lower states (first steps chosen on PET-OMat-S v1.0.0, corrected to them), in the DFT code, 3 runs (99 atoms): 49 to 56 s each on one H100.", "r²SCAN+rVV10 points that relax a cluster, with the search for lower states (first steps chosen on PET-OMat-S v1.0.0, corrected to them), in the DFT code (99 atoms): 102 s on one H100.", "RPBE points that relax a cluster, with the search for lower states (first steps chosen on PET-OMat-S v1.0.0, corrected to them), in the DFT code (99 atoms): 87 s on one H100.", "PBEsol single points of a cluster lifted off its slab, with the search for lower states, in the DFT code (3 atoms): 10 s on one H100."]}